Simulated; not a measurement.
{"property": "binding of a point defect to a dislocation", "host": "Ta", "host_structure": "bcc", "dislocation": "1/2⟨111⟩ screw dislocation", "burgers_vector": "1/2⟨111⟩, 2.84 Å long", "line": "⟨111⟩", "defect": "interstitial H", "series": ["Interstitials at the 1/2⟨111⟩ screw dislocation in Ta, by defect", "Interstitial H at the dislocations of Ta, by dislocation", "Interstitial H at the 1/2⟨111⟩ screw dislocation in bcc elements, by host"], "definition": "The defect's energy in the perfect crystal less that at its best place found at the core, each over the same cell without it, so that a positive value means attraction. The defect is defined by the atoms added and removed, and may take any shape.", "cell": "A periodic cell of 405 atoms, 8.5 Å long along the line, has two straight dislocations of opposite sign. Each lies 20 Å from the nearest other, and the cell was strained to cancel its mean normal stresses across the line, which leaves shear stresses of up to 0.2 GPa. One dislocation takes the defect.", "method": "Plane-wave PAW DFT in our DFT code, at 0 K, with no vibrations or spin–orbit coupling. Every run has a cutoff of 330 eV (the middle of its fade, and below the program's default for many elements), with our DFT code's larger frozen core for Ta, and Gaussian smearing of 0.25 eV. PBEsol relaxed the structures, at its own lattice. The values in r²SCAN and RPBE are single points on those, scaled to each one's own volume. Each supercell's energy follows our DFT code's search for lower electronic states, magnetic ones included. The reference is a perfect supercell of 216 atoms with the same length along the line. Forces are under 0.02 eV/Å, with the atoms over 11 Å across the line from the defect held, on a 1×1×2 k-mesh that is shifted by a quarter step. Half-shifted meshes of 2×2×7 and 3×3×7 in the two cells, run from the same moments with no new search, change PBEsol's binding by -0.01 eV, which is added to each method's value. They also decide between places within 0.08 eV.", "search": "At the core the learned potential PET-MAD made 79 relaxations, from unlike hollows and other places and from random leaps. DFT relaxed 4 structures: the lowest of those. The perfect crystal was searched likewise, with 1 in DFT.", "known_errors": "This kind of calculation narrowly missed its check against measurements. r²SCAN gave 9 of 13 bindings within a factor of 1.5 (median error 18%), while H in Al, N in Fe, O in Ta and Ag in Al were 36 to 70% too weak. Differences between like cases had 13 of 16 signs right, but a median error of 53%, where 50% was allowed. That covers only the hosts Al, Fe, Ni, Cu, Ag, Ta and W. In a test with embedded-atom potentials, this cell bound a vacancy 1% more strongly in W and 7% more strongly in Fe than a cell over twice as wide. In 5 DFT repeats, a line at least half as long again changed the binding by 0.015 eV (3%) on average. In 11 random cases, a search twice as wide and from another seed changed none by over 0.03 eV (3%). On nine bindings in Al, Cu, Mo and W, eight of them in smaller cells, r²SCAN in VASP differed by 0.012 eV (2%) on average, and by at most 0.035 eV (9%). On 27 in Al, Nb and Ta it differed by 0.029 eV (4%) on average, and most for Fe, whose moments differed too: by 0.12 eV (14%) in Ta, and by 0.23 eV in Nb, where our DFT code found no binding. In 58 tests of r²SCAN, PBEsol and RPBE on small cells, these settings gave forces within 0.5% of those at 600 eV with the default cores.", "doubts": ["Some of these results are doubtful; see the notes after them."], "binding_energy_eV": {"PBEsol": 0.0, "r²SCAN": -0.02, "RPBE": -0.02}, "agreement": "At least one is within 0.03 eV of zero, so the sign is unsure. They span 0.02 eV, or 150% of their mean size.", "by_place": {"about": "PBEsol's binding at each unlike place that it relaxed, on the relaxations' mesh, plus the finer meshes' change of the best place's binding. So the other rows can be 0.1 eV off.", "columns": ["x from the core's middle (Å)", "y", "the clean site's volume (% over the crystal's)", "nearest atoms", "binding (eV)"], "rows": [[2.2, 0.1, 1.6, "5 Ta at 1.96–2.19 Å", 0.0], [0.9, 5.6, 0.7, "4 Ta at 1.90–1.93 Å", -0.01], [1.4, 0.4, 1.6, "4 Ta at 1.95–2.00 Å", -0.07]]}, "structures_in_PBEsol": {"about": "Of the main states. Atoms are given in Å from the guest, with z along the line, and at the core y normal to {110}. The crystal's nearest neighbours are 2.84 Å apart. An interstitial's clean site is the six nearest atoms of the clean cell. A Löwdin charge depends on its basis, and suits only a comparison of the two places.", "clean_core": {"atoms_unlike_the_crystal's_by_common_neighbour_analysis_in_2.84_ang_of_line": {"other": 3}}, "at_the_core": {"ang_from_the_core's_middle": 2.2, "clean_site's_Voronoi_volume_percent_over_the_crystal's": 1.6, "nearest_atoms": "5 Ta at 1.96–2.19 Å", "host_atoms_that_moved_over_0.3_bonds": 0, "Lowdin_charge_e": -0.1, "moment_added_to_the_cell_muB": 0.0, "atoms": ["H 0.00 0.00 0.00", "Ta -1.07 -1.06 -1.26", "Ta 1.69 -1.01 -0.03", "Ta 0.38 1.43 1.32", "Ta 0.36 1.38 -1.58", "Ta -1.03 -1.02 1.65", "Ta -2.39 1.37 0.81", "Ta 3.02 1.34 -0.74", "Ta 0.31 -3.35 0.55", "Ta 1.66 -0.98 2.81", "Ta -2.39 1.36 -2.04", "Ta 1.66 -0.98 -2.88", "Ta -1.02 3.68 -0.32", "Ta -3.72 -0.99 -0.16", "Ta 3.03 1.35 2.10", "Ta 0.31 -3.35 -2.29", "Ta 1.68 3.70 0.42", "Ta -2.38 -3.40 -0.67"]}, "in_the_perfect_crystal": {"nearest_atoms": "4 Ta at 1.90 Å", "host_atoms_that_moved_over_0.3_bonds": 0, "Lowdin_charge_e": -0.1, "moment_added_to_the_cell_muB": 0.0, "atoms": ["H 0.00 0.00 0.00", "Ta -0.34 -1.81 -0.48", "Ta 1.04 0.61 -1.47", "Ta -1.74 0.61 0.49", "Ta 1.05 0.60 1.47", "Ta -1.68 0.59 -2.38", "Ta -0.34 2.92 -0.48", "Ta -0.33 -1.75 2.39", "Ta 2.36 -1.75 0.48", "Ta -0.34 -1.75 -3.31", "Ta -3.01 -1.74 -1.42", "Ta -3.02 -1.74 1.43", "Ta 2.35 -1.74 -2.37", "Ta -1.68 0.58 3.32", "Ta -0.33 2.91 2.37", "Ta 3.69 0.58 -0.47", "Ta 2.35 2.91 0.48"]}}, "notes_on_the_results": {"doubts": ["The defect is hardly bound or is repelled, so the value is only that of the best place tried, 2 Å from the core's middle, and would tend to zero farther out."]}, "run_times": ["PBEsol relaxation of the host alone in the dipole's cell, with a search for lower electronic states, in our DFT code (405 atoms): 93 s on one H100.", "a search of a defect's sites and shapes, with the learned potential PET-MAD, 2 runs (216 to 405 atoms): 190 to 268 s each on 16 vCPUs (Intel Xeon).", "PBEsol relaxation of the defect in the dipole's cell, with a search for lower electronic states, in our DFT code, 4 runs (406 atoms): 85 to 88 s each on one H100.", "PBEsol single point of the host alone in the dipole's cell, on a finer mesh, in our DFT code (405 atoms): 29 s on one H200.", "PBEsol single point of the defect in the dipole's cell, on a finer mesh, in our DFT code, 3 runs (406 atoms): 31 s each on one H100.", "r²SCAN single point of the defect in the dipole's cell, with a search for lower electronic states, in our DFT code (406 atoms): 124 s on one H100.", "r²SCAN single point of the host alone in the dipole's cell, with a search for lower electronic states, in our DFT code (405 atoms): 117 s on one H200.", "RPBE single point of the defect in the dipole's cell, with a search for lower electronic states, in our DFT code (406 atoms): 68 s on one H100.", "RPBE single point of the host alone in the dipole's cell, with a search for lower electronic states, in our DFT code (405 atoms): 63 s on one H200.", "PBEsol relaxation of the host alone in the perfect supercell, with a search for lower electronic states, in our DFT code (216 atoms): 680 s on 16 vCPUs (AMD EPYC).", "PBEsol relaxation of the defect in the perfect supercell, with a search for lower electronic states, in our DFT code (217 atoms): 1,753 s on 16 vCPUs (Intel Xeon).", "PBEsol single point of the host alone in the perfect supercell, on a finer mesh, in our DFT code (216 atoms): 20 s on one H200.", "PBEsol single point of the defect in the perfect supercell, on a finer mesh, in our DFT code (217 atoms): 20 s on one H100.", "r²SCAN single point of the defect in the perfect supercell, with a search for lower electronic states, in our DFT code (217 atoms): 40 s on one H100.", "r²SCAN single point of the host alone in the perfect supercell, with a search for lower electronic states, in our DFT code (216 atoms): 1,587 s on 16 vCPUs (AMD EPYC).", "RPBE single point of the defect in the perfect supercell, with a search for lower electronic states, in our DFT code (217 atoms): 25 s on one H100.", "RPBE single point of the host alone in the perfect supercell, with a search for lower electronic states, in our DFT code (216 atoms): 688 s on 16 vCPUs (AMD EPYC)."]}